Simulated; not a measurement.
{"material": "Pnma Ir₂Si(001) on I4/mmm Ba₄Sb₂O(001)", "family": "metals on semiconductors and insulators", "design": {"substrate": "Ba4Sb2O", "film": "Ir2Si", "fit": 1}, "method": "One abrupt interface between two stoichiometric slabs in vacuum, at 0 K, with the film strained to the substrate. Indices are on the axes of each space group's standard setting. Each crystal was relaxed beforehand in r²SCAN+rVV10 in VASP. The learned potential PET-MAD ranked its faces and endings, and with D3 chose the arrangement, and but for magnetic metals and some other magnets set the film's thinning and inner displacements and each slab's far face, which DFT holds as they are. r²SCAN+rVV10 in our DFT code (PAW, 480 eV, dipole correction) relaxed up to 6 Å on each side of the interface, and the same atoms of each slab alone, for up to three pairs of endings. The values are those of the pair with the highest work of separation less the cost of its two cuts, which is the potential's less what the bare slabs gain in DFT. Band edges are those of the unstrained bulk crystals in HSE06, plus any spin–orbit shift from r²SCAN in VASP, lined up by the atoms' potentials in each slab's middle, and followed to the interface along any field there.", "check_against_measurements": {"summary": "The barriers were compared with published measurements on 249 pairs, whatever face was measured and with a pair's two barriers related by its measured gap, and were 0.45 eV off for electrons and 0.53 for holes (root mean square), with the largest misses on wide gaps. Their differences between two substrates under one metal beat predicting none, though for electrons only narrowly without the gaps of over 5 eV, but those between two metals on one substrate didn't: they were 0.44 eV off against 0.38, though 70% of those measured at 0.2 eV or more had the right sign. The works were compared with those of 62 pairs, mostly from liquid drops on ceramics or glass and then raised by 28% (the median by which the solid metals' calculated surface energies exceed their liquids' measured surface tensions), and were 0.76 J/m² too high on average, most of all on nitrides, SiC and diamond, and their differences were worse than predicting none (1.04 against 0.54 J/m²). The dipole is unchecked. Where two metals' barriers were calculated to differ by 0.65 eV or more, the measured difference was typically a third of that, so a ranking of metals is the calculation's, and may not hold in real contacts. The 25 electron barriers that were calculated at 0.6 eV or less, with 1.5 eV or more for holes, were 0.5 eV too low on average. About a fifth of the library was added after this comparison: most of its magnets, ordered alloys and semimetals, every crystal of over 24 atoms, and those with Pr, Nd or a noble gas. Eleven electron barriers with those metals, seven of them Cr's, were then 0.77 eV off, or 0.43 without Cr on BN, which was 2.2 eV too low. Three more were stopped unfinished.", "properties": {"electron barrier": {"bar": "missed, with an error in a change of substrate of 0.63 eV, against a bar of 0.40 and 1.31 for predicting no change", "least_change_taken_as_resolved": "0.65 eV"}, "hole barrier": {"bar": "missed, with an error in a change of substrate of 0.80 eV, against a bar of 0.40 and 1.71 for predicting no change", "least_change_taken_as_resolved": "0.8 eV"}}, "failed": {"a barrier's change between two metals on one substrate": "an error of 0.44 eV, against a bar of 0.40 and 0.38 for predicting no change", "work of separation": "an error in a change of 1.04 J/m², against a bar of 0.45 and 0.54 for predicting no change"}}, "known_limit": "Against measurements of liquid metals on crystals with a gap, this method's works of separation did worse than predicting no change. They are those of ideal, clean faces, and can be many times the measured ones, above all on diamond, SiC and nitrides. Our DFT code often warns that a k-mesh, which is shifted off Γ, lacks the crystal's symmetry. For 107 bulk crystals with that warning, the HSE06 gaps were within 0.1 eV of VASP's. Its effect on the slabs is untested.", "warnings": ["Nothing tests how far the two crystals would react in time, or whether this interface could be grown. Other faces, endings or oxygen contents can give very different values."], "substrate": {"formula": "Ba4Sb2O", "space_group": "I4/mmm", "lattice_lengths_A": [5.251, 5.251, 18.231], "face": "(001)", "cells_in_the_ending": 1, "outer_planes_before_relaxing": "Ba, Sb at 0.6 Å", "on_the_relaxed_bare_face": "each element's outermost atom lies at a depth of 0.0 Å for Ba, 0.5 Å for Sb and 2.6 Å for O", "hse06_gap_eV": 0.96, "r2scan_rvv10_gap_without_spin_orbit_coupling_eV": 0.91, "spin_orbit_coupling_included": true, "bare_ionisation_energy_eV": 3.44, "bare_electron_affinity_eV": 2.48}, "film": {"formula": "Ir2Si", "space_group": "Pnma", "lattice_lengths_A": [5.265, 3.976, 7.646], "face": "(001)", "cells_in_the_ending": 1, "outer_planes_before_relaxing": "IrSi, Ir at 1.0 Å, Ir at 1.7 Å, IrSi at 2.6 Å", "on_the_relaxed_bare_face": "each element's outermost atom lies at a depth of 0.0 Å for Ir and 0.1 Å for Si", "note": "The lattice lengths are the unstrained crystal's, and the bare levels the strained film's.", "bare_work_function_eV": 5.07}, "fit": "4 cells of Ir₂Si(001) on 3 of Ba₄Sb₂O(001), with [100] along [010], in 82.7 Å² and 159 atoms; the film is strained by −0.2% and −0.9% in the plane and +1.1% along its normal", "values": {"electron_barrier_eV": 0.26, "hole_barrier_eV": 0.7, "work_of_separation_J_per_m2": 1.58, "shortest_distance_across_A": 2.72, "interface_dipole_eV": 2.32}, "standard_errors": {}, "definitions": {"electron_barrier_eV": "The substrate's conduction edge less the Fermi level.", "hole_barrier_eV": "The Fermi level less the substrate's valence edge.", "work_of_separation_J_per_m2": "The energy to part the interface into two relaxed slabs, with the film still strained.", "shortest_distance_across_A": "The shortest distance between an atom of the substrate and one of the film.", "interface_dipole_eV": "How far joining raises the film's levels against the substrate's, from where a common vacuum level puts them."}, "search": ["the learned potential PET-MAD, with D3's dispersion, relaxed 32 placings, and has a work of separation of 1.69 J/m² for this one", "Ba₄Sb₂O ends, before relaxing and in one cell of its face, in Ba, Sb at 0.6 Å", "Ir₂Si ends, before relaxing and in one cell of its face, in IrSi, Ir at 1.0 Å, Ir at 1.7 Å, IrSi at 2.6 Å"], "other_endings": [], "bonding": "shortest distance across 2.72 Å (Ir–Sb, the film's atom first); contacts within 1.17 times their covalent radii and 0.7 Å of both atoms' shortest: Ir–Sb 6.0 per nm² at 2.72–3.07 Å, Si–Ba 7.3 per nm² at 2.98–3.54 Å, Ir–Ba 3.6 per nm² at 3.25–3.30 Å", "structure": {"cell_A": [[5.251, 0.0, 0.0], [0.0, 15.754, 0.0], [0.0, 0.0, 53.76]], "symbols": "Ba Sb Ba Ba O Sb Ba Ba Sb Ba Ba O Sb Ba Ba Sb Ba Ba O Sb Ba Ba Sb Ba Ba O Sb Ba Ba Sb Ba Ba O Sb Ba Ba Sb Ba Ba O Sb Ba Ba Sb Ba Ba O Sb Ba Ba Sb Ba Ba O Sb Ba Ba Sb Ba Ba O Sb Ba Ir Si Ir Ir Si Ir Ir Si Ir Ir Si Ir Ir Si Ir Ir Si Ir Ir Si Ir Ir Si Ir Ir Si Ir Ir Si Ir Ir Si Ir Ir Si Ir Ir Si Ir Ir Si Ir Ir Si Ir Ir Si Ir Ir Si Ir Ir Si Ir Ir Si Ir Ir Si Ir Ir Si Ir Ir Si Ir Ir Si Ir Ir Si Ir Ir Si Ir Ir Si Ir Ir Si Ir Ir Si Ir Ir Si Ir Ir Si Ir Ir Si Ir Ir Si Ir", "substrate_atoms": 63, "positions_from_the_learned_potential_A": [[5.25, 5.25, 6.63], [2.63, 2.63, 7.2], [2.62, 15.75, 9.61], [0.0, 2.63, 9.62], [0.01, 0.0, 9.27], [2.63, 2.63, 12.25], [0.0, 0.0, 12.85], [2.63, 2.63, 15.75], [5.25, 5.25, 16.35], [0.0, 2.63, 18.86], [2.63, 0.0, 18.86], [2.63, 2.63, 18.86], [0.0, 0.0, 21.37], [2.63, 2.63, 21.97], [5.25, 5.25, 24.87], [2.63, 2.63, 25.47], [2.63, 15.71, 28.1], [5.25, 2.67, 27.78], [5.25, 0.01, 28.05], [2.66, 2.86, 30.32], [0.04, 0.66, 30.93], [5.25, 10.51, 6.63], [2.63, 7.88, 7.2], [2.62, 5.25, 9.61], [0.0, 7.88, 9.62], [0.01, 5.25, 9.27], [2.63, 7.88, 12.25], [0.0, 5.25, 12.85], [2.63, 7.88, 15.75], [5.25, 10.5, 16.35], [0.0, 7.88, 18.86], [2.63, 5.25, 18.86], [2.63, 7.88, 18.86], [0.0, 5.25, 21.37], [2.63, 7.88, 21.97], [5.25, 10.5, 24.87], [2.63, 7.88, 25.47], [2.63, 5.25, 27.8], [5.25, 7.84, 27.79], [0.01, 5.25, 27.54], [2.66, 7.65, 30.32], [0.06, 5.25, 30.94], [5.25, 0.0, 6.63], [2.63, 13.13, 7.2], [2.62, 10.5, 9.61], [0.0, 13.13, 9.62], [0.01, 10.5, 9.27], [2.63, 13.13, 12.25], [0.0, 10.5, 12.85], [2.63, 13.13, 15.75], [5.25, 15.75, 16.35], [0.0, 13.13, 18.86], [2.63, 10.5, 18.86], [2.63, 13.13, 18.86], [0.0, 10.5, 21.37], [2.63, 13.13, 21.97], [5.25, 15.75, 24.87], [2.63, 13.13, 25.47], [2.62, 10.55, 28.09], [5.24, 13.13, 28.15], [5.25, 10.5, 28.05], [2.62, 13.13, 31.09], [0.04, 9.84, 30.93], [0.57, 9.18, 47.13], [2.97, 9.18, 46.96], [4.25, 11.15, 46.34], [1.69, 11.15, 45.61], [0.48, 9.18, 44.77], [3.3, 9.18, 44.53], [5.02, 11.15, 43.48], [2.62, 11.15, 43.23], [1.42, 9.18, 42.45], [4.06, 9.18, 41.73], [5.25, 11.16, 40.96], [2.39, 11.15, 40.75], [0.7, 9.18, 39.61], [3.09, 9.18, 39.4], [4.28, 11.16, 38.63], [1.67, 11.14, 37.91], [0.48, 9.16, 37.1], [3.3, 9.16, 36.89], [5.04, 11.15, 35.87], [2.63, 11.14, 35.57], [1.44, 9.21, 34.68], [4.1, 9.26, 33.97], [0.17, 11.24, 33.56], [2.48, 11.2, 33.06], [0.57, 13.12, 47.13], [2.97, 13.12, 46.96], [4.25, 15.09, 46.34], [1.69, 15.09, 45.61], [0.48, 13.12, 44.77], [3.3, 13.12, 44.53], [5.02, 15.09, 43.48], [2.62, 15.09, 43.23], [1.42, 13.12, 42.45], [4.06, 13.12, 41.73], [5.25, 15.1, 40.96], [2.39, 15.09, 40.75], [0.7, 13.12, 39.61], [3.09, 13.12, 39.4], [4.28, 15.09, 38.63], [1.67, 15.11, 37.91], [0.48, 13.13, 37.14], [3.3, 13.12, 36.9], [5.04, 15.1, 35.87], [2.63, 15.11, 35.57], [1.42, 13.13, 34.75], [4.09, 13.13, 34.03], [0.17, 15.01, 33.56], [2.48, 15.06, 33.06], [0.57, 1.3, 47.13], [2.97, 1.3, 46.96], [4.25, 3.27, 46.34], [1.69, 3.27, 45.61], [0.48, 1.3, 44.77], [3.3, 1.3, 44.53], [5.02, 3.27, 43.48], [2.62, 3.27, 43.23], [1.42, 1.31, 42.45], [4.06, 1.3, 41.73], [5.25, 3.28, 40.96], [2.39, 3.27, 40.75], [0.7, 1.31, 39.61], [3.09, 1.3, 39.4], [4.28, 3.28, 38.63], [1.66, 3.29, 37.87], [0.48, 1.33, 37.1], [3.3, 1.33, 36.89], [5.03, 3.29, 35.78], [2.62, 3.29, 35.52], [1.44, 1.29, 34.67], [4.1, 1.24, 33.97], [0.08, 3.22, 33.43], [2.44, 3.23, 32.98], [0.57, 5.24, 47.13], [2.97, 5.24, 46.96], [4.25, 7.21, 46.34], [1.69, 7.21, 45.61], [0.48, 5.24, 44.77], [3.3, 5.24, 44.53], [5.02, 7.21, 43.48], [2.62, 7.21, 43.23], [1.42, 5.24, 42.45], [4.06, 5.24, 41.73], [5.25, 7.22, 40.96], [2.39, 7.21, 40.75], [0.7, 5.25, 39.61], [3.09, 5.24, 39.4], [4.28, 7.22, 38.63], [1.66, 7.2, 37.87], [0.48, 5.25, 37.06], [3.3, 5.25, 36.87], [5.03, 7.21, 35.78], [2.62, 7.21, 35.52], [1.44, 5.25, 34.62], [4.09, 5.25, 33.91], [0.09, 7.28, 33.43], [2.45, 7.27, 32.98]], "relaxed_positions_A": [[5.25, 5.25, 6.63], [2.63, 2.63, 7.2], [2.62, 15.75, 9.61], [0.0, 2.63, 9.62], [0.01, 0.0, 9.27], [2.63, 2.63, 12.25], [0.0, 0.0, 12.85], [2.63, 2.63, 15.75], [5.25, 5.25, 16.35], [0.0, 2.63, 18.86], [2.63, 0.0, 18.86], [2.63, 2.63, 18.86], [0.0, 0.0, 21.37], [2.63, 2.63, 21.97], [5.25, 5.25, 24.87], [2.63, 2.63, 25.47], [2.63, 15.76, 28.02], [5.25, 2.67, 27.77], [5.26, -0.02, 27.84], [2.67, 2.84, 30.31], [0.09, 0.72, 30.96], [5.25, 10.51, 6.63], [2.63, 7.88, 7.2], [2.62, 5.25, 9.61], [0.0, 7.88, 9.62], [0.01, 5.25, 9.27], [2.63, 7.88, 12.25], [0.0, 5.25, 12.85], [2.63, 7.88, 15.75], [5.25, 10.5, 16.35], [0.0, 7.88, 18.86], [2.63, 5.25, 18.86], [2.63, 7.88, 18.86], [0.0, 5.25, 21.37], [2.63, 7.88, 21.97], [5.25, 10.5, 24.87], [2.63, 7.88, 25.47], [2.63, 5.25, 27.83], [5.25, 7.84, 27.77], [0.0, 5.25, 27.49], [2.67, 7.66, 30.31], [0.04, 5.25, 30.95], [5.25, 0.0, 6.63], [2.63, 13.13, 7.2], [2.62, 10.5, 9.61], [0.0, 13.13, 9.62], [0.01, 10.5, 9.27], [2.63, 13.13, 12.25], [0.0, 10.5, 12.85], [2.63, 13.13, 15.75], [5.25, 15.75, 16.35], [0.0, 13.13, 18.86], [2.63, 10.5, 18.86], [2.63, 13.13, 18.86], [0.0, 10.5, 21.37], [2.63, 13.13, 21.97], [5.25, 15.75, 24.87], [2.63, 13.13, 25.47], [2.63, 10.5, 28.02], [5.24, 13.13, 28.13], [5.26, 10.52, 27.84], [2.75, 13.13, 31.21], [0.08, 9.78, 30.96], [0.55, 9.18, 47.16], [2.95, 9.18, 46.99], [4.23, 11.15, 46.38], [1.68, 11.15, 45.64], [0.46, 9.18, 44.8], [3.29, 9.18, 44.56], [5.01, 11.15, 43.51], [2.6, 11.15, 43.26], [1.41, 9.18, 42.48], [4.05, 9.18, 41.76], [5.23, 11.16, 40.99], [2.38, 11.15, 40.78], [0.68, 9.19, 39.64], [3.08, 9.18, 39.43], [4.27, 11.16, 38.66], [1.66, 11.15, 37.92], [0.46, 9.17, 37.13], [3.28, 9.17, 36.91], [5.01, 11.15, 35.88], [2.63, 11.14, 35.56], [1.43, 9.18, 34.72], [4.09, 9.25, 33.97], [0.15, 11.23, 33.57], [2.42, 11.16, 33.08], [0.55, 13.12, 47.16], [2.95, 13.12, 46.99], [4.23, 15.09, 46.38], [1.68, 15.09, 45.64], [0.46, 13.12, 44.8], [3.29, 13.12, 44.56], [5.01, 15.09, 43.51], [2.6, 15.09, 43.26], [1.41, 13.12, 42.48], [4.05, 13.12, 41.76], [5.23, 15.1, 40.99], [2.38, 15.09, 40.78], [0.68, 13.13, 39.64], [3.08, 13.12, 39.43], [4.27, 15.1, 38.66], [1.66, 15.1, 37.92], [0.45, 13.13, 37.15], [3.29, 13.13, 36.92], [5.01, 15.1, 35.88], [2.63, 15.12, 35.56], [1.42, 13.13, 34.79], [4.09, 13.13, 33.98], [0.15, 15.02, 33.57], [2.42, 15.09, 33.08], [0.55, 1.3, 47.16], [2.95, 1.31, 46.99], [4.23, 3.27, 46.38], [1.68, 3.28, 45.64], [0.46, 1.31, 44.8], [3.29, 1.31, 44.56], [5.01, 3.28, 43.51], [2.6, 3.28, 43.26], [1.41, 1.31, 42.48], [4.05, 1.31, 41.76], [5.23, 3.28, 40.99], [2.38, 3.28, 40.78], [0.68, 1.31, 39.64], [3.08, 1.31, 39.43], [4.27, 3.28, 38.66], [1.66, 3.29, 37.9], [0.46, 1.33, 37.13], [3.28, 1.33, 36.91], [5.02, 3.29, 35.82], [2.64, 3.28, 35.5], [1.43, 1.31, 34.72], [4.09, 1.25, 33.97], [0.08, 3.23, 33.46], [2.4, 3.32, 32.99], [0.55, 5.24, 47.16], [2.95, 5.25, 46.99], [4.23, 7.21, 46.38], [1.68, 7.21, 45.64], [0.46, 5.25, 44.8], [3.29, 5.24, 44.56], [5.01, 7.21, 43.51], [2.6, 7.21, 43.26], [1.41, 5.25, 42.48], [4.05, 5.24, 41.76], [5.23, 7.22, 40.99], [2.38, 7.21, 40.78], [0.68, 5.25, 39.64], [3.08, 5.24, 39.43], [4.27, 7.22, 38.66], [1.66, 7.21, 37.9], [0.46, 5.25, 37.11], [3.29, 5.25, 36.91], [5.02, 7.21, 35.82], [2.64, 7.21, 35.5], [1.45, 5.25, 34.72], [4.12, 5.25, 33.98], [0.08, 7.27, 33.46], [2.4, 7.18, 32.99]], "largest_force_eV_per_A": 0.063}, "run_times": ["structure search with the learned potential PET-MAD and D3 (159 atoms): 239 s on 16 vCPUs (AMD EPYC).", "r²SCAN+rVV10 potentials and edges of a bulk crystal in our DFT code (7 atoms): 7 s on 16 vCPUs (AMD EPYC).", "HSE06 band edges of a bulk crystal in our DFT code (7 atoms): 7 s on 16 vCPUs (AMD EPYC).", "r²SCAN+rVV10 relaxation of a slab in our DFT code, 3 runs (63 to 159 atoms): 115 to 855 s each on 16 vCPUs (AMD EPYC).", "r²SCAN+rVV10 single point of a slab in our DFT code (159 atoms): 239 s on 60 vCPUs (Intel Xeon).", "r²SCAN+rVV10 single point of a slab in our DFT code, 2 runs (63 to 96 atoms): 96 to 148 s each on 16 vCPUs (AMD EPYC)."]}